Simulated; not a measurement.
{"material": "amorphous Ge₁₆Se₈₄", "family": "chalcogenide glasses", "design": {"Ge": 16, "As": 0, "Sb": 0, "Si": 0, "Ga": 0, "chalcogens": {"Se": 100}}, "nominal_atomic_percent": {"Ge": 16, "Se": 84.0}, "method": "One small cell of this glass, which a learned potential quenched from the melt. r²SCAN-D3 in the DFT code relaxed the atoms without spin, in a cell whose volume the potential had set, and HSE06 was run on the result. A gap lies between a cell's highest filled and lowest empty levels at Γ. The gap without tail states leaves about four orbitals per hundred atoms out of each band. The formation energy is from the elements' crystals, with no correction. The quench is many orders of magnitude faster than any real melt's, and the glass has no hydrogen or pores, so a deposited film may be denser or lighter. This composition may crystallise or unmix when it is really melted. In tests r²SCAN-D3 lowered the potential's resting cells by 20 to 75 meV/atom, so the potential's structures are approximate.", "check_against_measurements": "None of these values has been checked against measurements.", "atoms_in_the_cell": {"Ge": 13, "Se": 68}, "shows_crystalline_order": false, "formation_energy_ev_per_atom": -0.049, "r2scan_gap_ev": 0.889, "r2scan_gap_without_tail_states_ev": 1.664, "hse06_gap_ev": 1.317, "hse06_gap_without_tail_states_ev": 2.272, "relaxation": {"converged": true, "steps": 40, "energy_change_ev": -3.552, "largest_force_left_ev_per_angstrom": 0.032}, "structure_from_the_learned_potential": {"cubic_cell_side_angstrom": 13.765, "positions_angstrom": {"Ge": [[2.794, 10.728, 2.008], [11.735, 12.723, 9.571], [0.976, 8.842, 13.365], [0.197, 7.406, 7.28], [13.403, 6.814, 10.894], [1.155, 0.563, 9.529], [10.165, 2.497, 5.104], [8.131, 10.898, 3.191], [0.567, 11.131, 7.837], [12.383, 1.967, 2.502], [5.476, 12.316, 3.902], [10.712, 4.85, 12.15], [3.846, 7.385, 1.171]], "Se": [[6.308, 7.482, 6.961], [9.259, 7.465, 4.185], [12.97, 4.558, 11.508], [4.952, 6.047, 13.287], [10.692, 11.611, 12.898], [12.236, 7.376, 8.897], [9.573, 2.881, 11.436], [12.719, 0.956, 8.755], [2.816, 4.739, 3.082], [2.087, 9.691, 4.041], [10.218, 5.142, 0.709], [9.84, 0.327, 6.107], [5.193, 2.641, 1.163], [3.354, 6.039, 6.656], [7.472, 13.158, 2.907], [10.471, 13.472, 0.555], [6.807, 10.71, 11.571], [3.834, 12.643, 12.1], [2.031, 6.804, 10.744], [4.459, 6.424, 3.281], [4.527, 9.633, 0.834], [2.441, 9.005, 11.486], [0.282, 11.172, 4.385], [1.504, 7.043, 1.054], [7.458, 3.549, 12.202], [10.68, 7.273, 6.075], [8.539, 4.085, 5.863], [12.575, 8.329, 12.517], [11.969, 10.953, 7.997], [1.639, 12.018, 9.786], [11.002, 12.734, 4.576], [4.414, 2.079, 9.059], [6.136, 10.042, 4.182], [7.706, 7.748, 1.449], [3.6, 12.905, 2.544], [1.136, 12.614, 6.049], [6.114, 12.664, 12.679], [12.662, 12.093, 11.691], [6.407, 11.26, 9.331], [8.332, 5.28, 3.866], [3.866, 4.106, 9.994], [7.927, 5.982, 9.932], [9.978, 10.58, 4.678], [8.656, 9.89, 1.089], [12.845, 7.535, 5.164], [12.304, 5.478, 1.708], [10.057, 2.244, 2.77], [12.69, 13.69, 1.329], [13.555, 1.829, 4.581], [7.37, 2.292, 0.456], [1.296, 5.272, 7.433], [12.269, 3.419, 5.737], [4.975, 5.774, 8.358], [3.339, 1.128, 12.6], [1.228, 1.627, 11.68], [8.584, 11.51, 8.469], [2.494, 1.49, 7.785], [8.254, 7.546, 8.173], [1.81, 9.111, 7.602], [3.514, 3.037, 4.533], [9.76, 6.81, 11.17], [0.902, 10.999, 0.586], [6.748, 7.523, 13.052], [5.582, 2.268, 3.679], [5.117, 13.178, 6.12], [13.544, 3.568, 1.166], [6.279, 1.399, 6.028], [9.409, 13.248, 9.799]]}}, "structure_relaxed_by_dft": {"cubic_cell_side_angstrom": 13.765, "positions_angstrom": {"Ge": [[2.8, 10.433, 2.309], [11.944, 12.728, 9.915], [1.152, 8.727, 13.392], [0.325, 7.452, 7.352], [13.468, 6.84, 10.842], [1.344, 0.601, 9.691], [9.717, 2.938, 5.21], [7.994, 10.889, 3.462], [0.776, 11.228, 7.939], [12.169, 1.916, 2.947], [5.409, 12.351, 4.002], [10.625, 4.867, 11.622], [3.858, 7.171, 1.547]], "Se": [[5.841, 8.484, 8.146], [9.564, 7.824, 4.182], [12.962, 4.578, 11.346], [5.416, 5.733, 0.427], [11.185, 11.516, 13.331], [12.281, 7.436, 8.859], [9.759, 3.057, 10.341], [12.854, 1.063, 9.202], [2.059, 5.213, 3.644], [2.054, 9.388, 4.311], [9.998, 4.568, 0.154], [9.278, 0.991, 6.528], [5.318, 1.742, 13.32], [3.691, 5.528, 7.211], [7.307, 13.052, 2.762], [10.625, 13.367, 0.851], [6.088, 10.121, 10.129], [4.135, 11.779, 12.985], [2.072, 6.777, 10.742], [3.907, 6.695, 3.9], [4.636, 9.377, 1.201], [2.608, 8.914, 11.533], [0.365, 11.015, 4.617], [1.589, 6.788, 0.92], [7.458, 3.458, 10.621], [10.802, 7.117, 6.001], [7.975, 4.603, 5.449], [12.727, 8.313, 12.54], [12.201, 11.023, 8.27], [1.895, 12.071, 9.871], [10.58, 13.262, 5.133], [4.554, 2.068, 8.886], [6.029, 10.145, 4.613], [8.695, 7.776, 0.873], [3.371, 12.673, 2.809], [1.349, 12.573, 6.055], [6.328, 11.759, 12.318], [12.993, 12.161, 11.988], [6.575, 11.93, 8.715], [8.303, 5.839, 3.52], [4.248, 3.837, 10.375], [8.757, 6.106, 8.782], [9.746, 11.085, 5.114], [8.451, 10.089, 1.231], [13.049, 7.458, 5.19], [11.889, 5.219, 1.347], [9.855, 2.398, 2.893], [12.541, 13.425, 2.28], [12.88, 1.878, 5.235], [7.409, 1.89, 12.505], [1.416, 5.325, 7.674], [11.825, 3.911, 5.773], [4.963, 5.819, 9.175], [4.135, 0.111, 11.795], [2.048, 1.351, 11.858], [8.834, 11.863, 8.306], [2.418, 1.798, 7.947], [8.086, 8.038, 7.699], [1.942, 9.161, 7.722], [2.674, 3.166, 4.521], [9.647, 6.909, 10.885], [0.972, 10.767, 0.811], [6.886, 7.23, 13.197], [4.467, 2.396, 3.19], [5.212, 0.004, 5.905], [13.283, 3.353, 1.39], [6.031, 1.935, 4.86], [9.637, 13.097, 10.218]]}}, "run_times": ["a learned potential's quench at 0.5 K/ps in LAMMPS, 4 melts to a run, 4 runs (400 atoms): 5,649 to 5,684 s each on 4 vCPUs (AMD EPYC).", "a learned potential's quench of 6 small cells in LAMMPS (81 atoms): 181 s on 4 vCPUs (AMD EPYC).", "r²SCAN-D3 relaxation, 6 runs (81 atoms): 292 to 906 s each on 16 vCPUs (AMD EPYC, Intel Xeon).", "r²SCAN-D3 single point, 6 runs (81 atoms): 13 to 22 s each on 16 vCPUs (AMD EPYC, Intel Xeon).", "HSE06 single point, 6 runs (81 atoms): 37 to 71 s each on 16 vCPUs (AMD EPYC, Intel Xeon)."]}